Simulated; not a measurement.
{"film": "amorphous In–Y oxide (In:Y = 5:1)", "defect": "an oxygen vacancy", "series": "Oxygen vacancies in amorphous In–Y oxide (In:Y = 5:1), from site to site", "method": "Plane-wave PAW DFT in our DFT code, at the one k-point (¼, ¼, ¼) and at the film's own fixed lattice. r²SCAN found the structures, with the middle of a smooth cutoff at 330 eV in the searches and then at 540 eV. HSE06, DD-PBE0 and HISS are single points at those structures, at 510 eV. DD-PBE0 has 1/ε∞ = 0.248 of exact exchange, by the film's calculated ε∞, and HISS is a double range-separated hybrid. An even number of electrons was relaxed without spin, and then tested for a lower magnetic state in r²SCAN, but in the hybrids only at saddles with a narrow gap. \"HSE06, relaxed\" is no single point, but has each structure converged again in HSE06. At each charge DFT relaxed starting structures about the site, and for a full shell that stayed there a learned potential proposed more. The lowest form at the site was taken, which needn't be the lowest in the cell. Where hops were searched, it then settled, step by step, into any lower minimum that it reaches with its electrons kept, either over less than 0.2 eV or, if that minimum is no hop away, by a way no higher than its lowest hop. Values are for the settled form unless they say otherwise. A vacancy lies at that O site of the perfect film which is left over when all O are matched to those by the least movement, so it can move while trapped electrons stay on some of the same metals. An ionised one often settles at another site, and its main level then includes that move. Annealing, which wasn't done, would let an ionised one find lower sites and the glass close up further about it, and so raise its levels. Where no other start held two electrons, some moved metals or an O by 1 to 3 Å to make room for them, and how fast such a form arises is unknown. A hop moves an O or H by over 1.5 Å to another site, or changes what an H is bonded to. It keeps any trapped electrons at every minimum and saddle on its way, and in r²SCAN has a barrier back of at least 0.15 eV. Its barrier is r²SCAN's highest saddle over the start, with no zero-point energy or correction for images. Where it has several, those within 0.1 eV of that one were tested too, and some lower ones, as where its prefactor is large. Its rate adds the waiting time over any of them that lengthens the wait by a quarter or more in some method. An untested one may still be the slowest. A rate is along that one way, and counts no time in any minimum but the start. A hop's end may fall further. A single hop may be undone, so these aren't the activation energies of diffusion. Climbing-image nudged elastic bands (NEBs) ran towards the likeliest neighbouring minima. A saddle was sought at each hump, and any that converged was relaxed down both sides, until saddles, or NEBs with no hump, joined the two ends, or a few rounds had run. The lowest hops found are given, with each sort of end in turn. Rates are from harmonic transition-state theory with quantum modes and no thermal expansion, times Skodje and Truhlar's tunnelling factor for a parabolic barrier. A prefactor is one saddle's rate divided by exp(−barrier/kT), so it includes the zero-point energy, which the barrier leaves out. Every method's rate has r²SCAN's prefactor, in which any other mode within 15 cm⁻¹ of zero counts as 15. The modes are the whole cell's, at the lower cutoff. Structures and charges are r²SCAN's. A metal counts as bonded to O and to H within 2.65 and 2.45 Å for In and 2.95 and 2.7 Å for Y. A bond to O is broken or made if it passes that by 0.15 Å on both sides. Coordinates are in Å from the O, the vacant site, the H or the middle of two H.", "film's_making": "The film is modelled by 6 cubic and periodic cells of 150 atoms, with no surface and no hydrogen of their own. They're fully oxidised (In at +3, Y at +3), so no cation dopes them, and they have no carriers. A learned potential cooled each from a melt, at 30 K/ps from 1,900 to 700 K, at no pressure. Its cations began mixed at random, and cells so small can't show whether they would separate. 2 more of this film's cells were dropped for beginning to crystallise. r²SCAN relaxed the cells to zero pressure, though a cube keeps a shear stress, mostly of 1 to 2 GPa, and aged them: it put a vacancy (neutral, and +2) or a proton at each O, or a hydride beside each metal atom, relaxed, undid that and relaxed again, and kept forms that were over 0.04 eV lower with no O–O or metal–metal bond. A wider search can still find lower ones. A sputtered or ALD film isn't made so, and its structure may differ.", "known_errors": "A random sample of defects was repeated, across some tens of amorphous oxides of In or Sn with various other cations. At the same structures, 55 r²SCAN barriers differed in VASP by 0.04 eV (root mean square; 5% of their mean). Against the RPA at the same structures, 227 barriers differed by 14% of their mean in r²SCAN, 8% in HSE06, 7% in DD-PBE0 and 18% in HISS (root mean squares). On average r²SCAN's were 7% lower, and HISS's 7% higher. The following tests are of the same methods in amorphous In–Ga–Zn oxides, and not in this film. At 34 sites r²SCAN's search was repeated with twice the effort and another seed. Of their 50 lowest barriers, 37 stayed within 0.05 eV. The rest moved by a median of 24%, and three several-fold, mostly as the defect began in another form. At the full cutoff and with opposite finite differences, 12 hops' r²SCAN prefactors moved by 0.08 of a decade (root mean square; 20%), but the harmonic approximation itself wasn't tested. Converged again in cells eight times as large, in r²SCAN at the lower cutoff, 61 barriers moved by 0.10 eV (root mean square; 12% of their mean), and most where the defect rearranges the film widely. Nine more had saddles whose filled level lay over r²SCAN's conduction edge or within 0.3 eV of it, and at least four of those ionised. Even with their electrons kept at the defect, the nine fell by 25% on average (17% in HSE06 at those structures), and two by over 75%. ", "lab_check": "Nothing that this method gives for defects in this film has been checked against measurements. Against six measured amorphous oxides with Sn or Mg, HSE06's gaps were on average 31% too narrow, and HISS's and DD-PBE0's 12 and 15% off (root mean squares). What follows is of the same method in oxides of In, Ga and Zn alone. We found no measured barrier or rate that is known to be this defect's, so these values are unchecked. Models of films' anneals and transistors' drift that were built on like calculations have missed their tests against measurements.", "cell": {"atoms": "In50 Y10 O90", "side_Å": 12.65, "film's_density_g/cm³": 6.63}, "site": "cell 4, site 81 (In4), an O that was chosen at random, apart from its cell's others", "charges": [{"charge": "+2", "start": {"vacant_O_site_in_the_perfect_film,_which_isn't_the_chosen_one": {"its_metals_(and_how_many_O_each_has)": "In at 2.02 Å (5 O), In at 2.09 Å (5 O), In at 2.12 Å (6 O)", "Bader_charge_e": -1.27, "electron's_potential_energy_over_the_mean_at_O_eV": 0.08}}, "search": "23 relaxations at neighbouring places, 48 NEBs and 56 saddles", "hops": [{"hop": "the vacancy moves", "saddles_on_the_way": 3, "at_the_highest": "a rearrangement on the way", "film's_change": {"furthest_move": "O by 1.80 Å", "move_over_0.5_Å": "22 O and 6 In", "bonds_broken": "15 In–O and 2 Y–O", "bonds_made": "13 In–O and 2 Y–O"}, "saddle": {"its_unstable_mode_moves_most": "O", "moving_O's_metals": "In at 2.03 Å (6 O), In at 2.05 Å (5 O), In at 2.11 Å (6 O)", "atoms_within_3.5_Å_of_the_moving_O_xyz": "O 0.00 0.00 0.00; In -1.14 1.36 0.98; In -1.06 -1.74 0.27; In 1.89 -0.19 -0.92; O 1.13 -2.23 -0.84; O -0.27 2.62 -0.83; O 2.37 1.65 0.26; In -0.64 1.48 -2.50; O -2.89 -0.59 0.73; O 1.12 0.53 -2.81; In 2.22 0.52 2.07; O -1.48 0.44 2.84; O 0.24 2.51 2.12; O -0.44 -2.58 2.01; O 2.98 -1.12 0.95; O -1.52 -2.61 -1.52", "imaginary_wavenumber_cm⁻¹": 110}, "end": {"metals_about_the_emptied_site": "In3Y"}, "end_over_the_start_eV": {"r²SCAN": 0.17, "HSE06": 0.17, "DD-PBE0": 0.16, "HISS": 0.12, "HSE06, relaxed": 0.19}, "barrier_eV": {"r²SCAN": 1.44, "HSE06": 1.42, "DD-PBE0": 1.42, "HISS": 1.39, "HSE06, relaxed": 1.43}, "barrier's_range_across_methods": {"eV": 0.05, "percent_of_their_mean": 3}, "zero-point_change_eV": -0.01, "other_saddles_that_slow_it": [{"over_r²SCAN's_highest_eV": {"r²SCAN": -0.08, "HSE06": -0.04, "DD-PBE0": -0.04, "HISS": -0.01}, "imaginary_wavenumber_cm⁻¹": 65, "zero-point_change_eV": 0.0, "prefactor_THz": {"100 °C": 3.2, "250 °C": 3.4, "400 °C": 3.4}}], "rates": {"100 °C": {"prefactor_THz": 19.0, "log10_of_the_rate_per_second": {"r²SCAN": -6.4, "HSE06": -6.4, "DD-PBE0": -6.3, "HISS": -6.2, "HSE06, relaxed": -6.5}, "range_in_decades": 0.3}, "250 °C": {"prefactor_THz": 21.0, "log10_of_the_rate_per_second": {"r²SCAN": -0.9, "HSE06": -0.9, "DD-PBE0": -0.9, "HISS": -0.9, "HSE06, relaxed": -1.0}, "range_in_decades": 0.2}, "400 °C": {"prefactor_THz": 22.0, "log10_of_the_rate_per_second": {"r²SCAN": 2.1, "HSE06": 2.1, "DD-PBE0": 2.1, "HISS": 2.1, "HSE06, relaxed": 2.0}, "range_in_decades": 0.1}}, "notes": ["Its rates count the other saddle given too, while the barrier and the prefactor beside them are those of r²SCAN's highest alone. A height over it is from single points at both saddles, as the search left them, with spin tested only at a narrow gap. Relaxed HSE06 takes HSE06's."]}, {"hop": "the vacancy moves", "saddles_on_the_way": 4, "film's_change": {"furthest_move": "O by 1.64 Å", "move_over_0.5_Å": "26 O and 9 In", "bonds_broken": "21 In–O and 1 Y–O", "bonds_made": "19 In–O and 2 Y–O"}, "saddle": {"its_unstable_mode_moves_most": "O", "moving_O's_metals": "In at 2.14 Å (5 O), In at 2.16 Å (5 O), In at 2.43 Å (5 O), In at 2.46 Å (5 O)", "atoms_within_3.5_Å_of_the_moving_O_xyz": "O 0.00 0.00 0.00; In -0.40 1.35 1.61; In -1.07 -0.33 -1.84; In 2.24 -0.65 -0.69; In -1.37 -1.74 1.07; O -1.09 -2.24 -0.96; O 1.77 1.54 1.68; O 0.03 -0.28 2.95; O 1.52 -1.23 -2.49; O -1.42 1.61 -2.44; In 2.24 2.53 -0.12; O 2.89 -1.56 0.98; O -3.00 0.67 1.51", "imaginary_wavenumber_cm⁻¹": 66}, "end": {"metals_about_the_emptied_site": "In4"}, "end_over_the_start_eV": {"r²SCAN": 1.27, "HSE06": 1.21, "DD-PBE0": 1.21, "HISS": 1.13, "HSE06, relaxed": 1.21}, "barrier_eV": {"r²SCAN": 1.6, "HSE06": 1.67, "DD-PBE0": 1.67, "HISS": 1.74, "HSE06, relaxed": 1.68}, "barrier's_range_across_methods": {"eV": 0.14, "percent_of_their_mean": 8}, "zero-point_change_eV": -0.02, "rates": {"100 °C": {"prefactor_THz": 17.0, "log10_of_the_rate_per_second": {"r²SCAN": -8.4, "HSE06": -9.4, "DD-PBE0": -9.3, "HISS": -10.3, "HSE06, relaxed": -9.5}, "range_in_decades": 1.9}, "250 °C": {"prefactor_THz": 17.0, "log10_of_the_rate_per_second": {"r²SCAN": -2.2, "HSE06": -2.9, "DD-PBE0": -2.8, "HISS": -3.5, "HSE06, relaxed": -3.0}, "range_in_decades": 1.4}, "400 °C": {"prefactor_THz": 17.0, "log10_of_the_rate_per_second": {"r²SCAN": 1.2, "HSE06": 0.7, "DD-PBE0": 0.7, "HISS": 0.2, "HSE06, relaxed": 0.6}, "range_in_decades": 1.1}}}, {"hop": "the vacancy moves", "saddles_on_the_way": 2, "at_the_highest": "a rearrangement on the way", "film's_change": {"furthest_move": "O by 2.19 Å", "move_over_0.5_Å": "21 O and 7 In", "bonds_broken": "20 In–O and 2 Y–O", "bonds_made": "14 In–O and 2 Y–O"}, "saddle": {"its_unstable_mode_moves_most": "O", "moving_O's_metals": "In at 2.06 Å (5 O), In at 2.21 Å (5 O), In at 2.25 Å (6 O), Y at 2.86 Å (8 O)", "atoms_within_3.5_Å_of_the_moving_O_xyz": "O 0.00 0.00 0.00; In -0.37 1.85 -0.82; In -0.93 0.23 1.99; In 0.90 -1.10 -1.75; O -0.70 -2.26 -1.23; O -0.79 2.22 1.27; O 1.99 -1.97 0.12; O -0.07 0.76 -2.73; Y -2.54 -1.05 -0.80; O 0.32 -1.32 2.60; O -2.54 1.33 -1.10; In 2.88 1.19 -0.08; O 2.49 0.31 -1.85; Y -0.06 -2.98 1.01; O -3.01 0.14 1.34; O -2.21 -2.31 1.15; In 2.37 -1.25 2.14", "imaginary_wavenumber_cm⁻¹": 102}, "end": {"metals_about_the_emptied_site": "In4"}, "end_over_the_start_eV": {"r²SCAN": 1.36, "HSE06": 1.29, "DD-PBE0": 1.29, "HISS": 1.3, "HSE06, relaxed": 1.29}, "barrier_eV": {"r²SCAN": 1.68, "HSE06": 1.57, "DD-PBE0": 1.57, "HISS": 1.55, "HSE06, relaxed": 1.57}, "barrier's_range_across_methods": {"eV": 0.13, "percent_of_their_mean": 8}, "zero-point_change_eV": 0.03, "rates": {"100 °C": {"prefactor_THz": 4.6, "log10_of_the_rate_per_second": {"r²SCAN": -10.0, "HSE06": -8.6, "DD-PBE0": -8.5, "HISS": -8.2, "HSE06, relaxed": -8.6}, "range_in_decades": 1.8}, "250 °C": {"prefactor_THz": 5.8, "log10_of_the_rate_per_second": {"r²SCAN": -3.4, "HSE06": -2.4, "DD-PBE0": -2.3, "HISS": -2.1, "HSE06, relaxed": -2.4}, "range_in_decades": 1.3}, "400 °C": {"prefactor_THz": 6.4, "log10_of_the_rate_per_second": {"r²SCAN": 0.2, "HSE06": 1.0, "DD-PBE0": 1.1, "HISS": 1.2, "HSE06, relaxed": 1.0}, "range_in_decades": 1.0}}}]}, {"charge": "0", "start": {"vacant_O_site_in_the_perfect_film": {"its_metals_(and_how_many_O_each_has)": "In at 2.13 Å (5 O), In at 2.18 Å (5 O), In at 2.28 Å (6 O), In at 2.35 Å (6 O)", "Bader_charge_e": -1.29, "electron's_potential_energy_over_the_mean_at_O_eV": -0.31}, "trapped_electrons": {"of_the_highest_filled_level": "In with 4 O has 17% (and gains 0.51 e), In with 4 O has 15% (and gains 0.51 e)", "closest_of_those_metals": "In–In at 3.10 Å, against 3.53 in the perfect film"}}, "search": "15 relaxations at neighbouring places, 14 NEBs and 17 saddles", "ionising": "It can give electrons to the conduction band. In r²SCAN the lowest such way found has its top 0.39 eV over the start. That is only an upper bound, and has no rate, since the band lies well over its true edge at this k-point.", "hops": "None with a converged saddle and its electrons trapped all the way was found within about 3.5 eV, which doesn't show that there is none.", "notes": ["The search went on past any minimum in which its electrons stayed on the same two metals, or in the same lone pair of a Sn, Sb or Ge, and counted that as its own site."]}], "note_on_the_runs": "A run of rough relaxations has up to four, with the time of all and the steps of the longest.", "run_times": ["rough r²SCAN relaxations of a search, in our DFT code, 12 runs (149 atoms): 195 to 560 s each on 4 vCPUs (AMD EPYC, AMD EPYC 9755, Intel Xeon).", "rough r²SCAN bands, with their saddles and descents, in our DFT code, 62 runs (149 atoms): 137 to 4,956 s each on 4 vCPUs (AMD EPYC, AMD EPYC 9755, Intel Xeon).", "r²SCAN saddle search and single point, in our DFT code, 4 runs (149 atoms): 359 to 492 s each on 8 vCPUs (AMD EPYC).", "single points in HSE06, DD-PBE0, HISS, with the search for lower states, in our DFT code, 5 runs (149 atoms): 43 to 66 s each on one H100.", "HSE06 saddle search and single point, in our DFT code, 2 runs (149 atoms): 791 to 856 s each on 16 vCPUs (AMD EPYC, Intel Xeon).", "r²SCAN relaxation and single point, in our DFT code, 3 runs (149 atoms): 175 to 667 s each on 8 vCPUs (AMD EPYC, Intel Xeon).", "HSE06 relaxation and single point, in our DFT code, 3 runs (149 atoms): 24 s each on one H100.", "the whole cell's rough r²SCAN force constants, by finite differences, in our DFT code, 6 runs (149 atoms): 141 to 239 s each on one H100.", "HSE06 saddle search and single point, in our DFT code (149 atoms): 39 s on one H100.", "single points in HSE06, DD-PBE0, HISS, with the search for lower states, in our DFT code (149 atoms): 613 s on 16 vCPUs (AMD EPYC).", "single points in r²SCAN, HSE06, DD-PBE0, HISS, with the search for lower states, in our DFT code, 3 runs (149 atoms): 45 to 58 s each on one H100."]}